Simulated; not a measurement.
{"series": "Competing phases: perovskite CaTiO₃ with n times 1 Ba for Ca and 1 Zr for Ti, with its cations in a quasi-random order, stress-free", "what_changes": "the share", "about": "These values are gathered from the members' own records, and the series may have further members that aren't given here. A pair of members is compared in the methods that have both. The methods disagree on it if two put it in opposite orders, each by more than any stated margin, and it's otherwise too close to tell if one is within that margin. Signs are counted likewise. A percentage is null where the mean size is within the margin. Agreement between methods doesn't show that they're right.", "quantities": [{"quantity": "its energy over the compounds into which it could split, in meV per formula unit", "methods_and_checks": ["DFT in VASP at 0 K, in small ordered cells, from structures that the learned potential PET-MAD proposed. Each functional has its own relaxations, but for HSE06, which is on the r²SCAN+rVV10 structures. For such cells it has no check against measurements. A doped cell is one arrangement in one shape of cell, either of which can decide the sign of a change."], "members": [{"member": "n = 1 in 8 formula units, Ca₇BaTi₇ZrO₂₄", "r²SCAN+rVV10": 147.2, "PBEsol": 123.3, "LDA": 145.2, "HSE06": 130.0}, {"member": "n = 2 in 8 formula units, Ca₆Ba₂Ti₆Zr₂O₂₄", "note": "As the cell repeats, its added Ba and Zr atoms form endless rows of sites under 4 Å apart. ", "r²SCAN+rVV10": 211.5, "PBEsol": 178.2, "LDA": 202.7, "HSE06": 195.2}, {"member": "n = 4 in 8 formula units, Ca₄Ba₄Ti₄Zr₄O₂₄", "note": "As the cell repeats, its added Ba and Zr atoms form an endless network of sites under 4 Å apart. ", "r²SCAN+rVV10": 290.8, "PBEsol": 241.6, "LDA": 268.5, "HSE06": 271.1}, {"member": "n = 6 in 8 formula units, Ca₂Ba₆Ti₂Zr₆O₂₄", "note": "As the cell repeats, its remaining Ca and Ti atoms form endless rows of sites under 4 Å apart. ", "r²SCAN+rVV10": 228.5, "PBEsol": 188.4, "LDA": 208.3, "HSE06": 210.8}], "agreement": {"margin": 1.5, "all methods": {"on_each_member's_sign": {"agree": 4, "disagree": 0}, "on_each_pair's_order": {"agree": 6, "disagree": 0}}, "PBEsol against r²SCAN+rVV10": {"on_each_member's_sign": {"agree": 4, "disagree": 0}, "on_each_pair's_order": {"agree": 6, "disagree": 0}, "mean_difference": -36.6, "mean_absolute_difference_as_percent_of_the_mean_size": 16.7, "mean_absolute_difference_in_changes_between_members_as_percent_of_their_mean_size": 18.5}, "LDA against r²SCAN+rVV10": {"on_each_member's_sign": {"agree": 4, "disagree": 0}, "on_each_pair's_order": {"agree": 6, "disagree": 0}, "mean_difference": -13.3, "mean_absolute_difference_as_percent_of_the_mean_size": 6.1, "mean_absolute_difference_in_changes_between_members_as_percent_of_their_mean_size": 16.1}, "HSE06 against r²SCAN+rVV10": {"on_each_member's_sign": {"agree": 4, "disagree": 0}, "on_each_pair's_order": {"agree": 6, "disagree": 0}, "mean_difference": -17.7, "mean_absolute_difference_as_percent_of_the_mean_size": 8.1, "mean_absolute_difference_in_changes_between_members_as_percent_of_their_mean_size": 2.4}}}]}